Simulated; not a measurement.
{"material": "I-42d CuGaTe₂(110) on P2₁/c As₂Se₃(010)", "family": "junctions of semiconductors and insulators", "design": {"substrate": "As2Se3", "film": "CuGaTe2", "fit": 1}, "method": "One abrupt interface between two stoichiometric slabs in vacuum, at 0 K, with the film strained to the substrate. Indices are on the axes of each space group's standard setting. Each crystal was relaxed beforehand in r²SCAN+rVV10 in VASP. The learned potential PET-MAD ranked its faces and endings, and with D3 chose the arrangement, and but for magnetic metals and some other magnets set the film's thinning and inner displacements and each slab's far face, which DFT holds as they are. r²SCAN+rVV10 in our DFT code (PAW, 480 eV, dipole correction) relaxed up to 6 Å on each side of the interface, and the same atoms of each slab alone, for up to three pairs of endings. The values are those of the pair with the highest work of separation less the cost of its two cuts, which is the potential's less what the bare slabs gain in DFT. Band edges are those of the unstrained bulk crystals in HSE06, plus any spin–orbit shift from r²SCAN in VASP, lined up by the atoms' potentials in each slab's middle, and followed to the interface along any field there.", "check_against_measurements": {"summary": "The valence offsets were compared with published measurements on 103 pairs, whatever face was measured, and the conduction offsets on 40, many of them derived from measured gaps. They were 0.91 and 0.93 eV off (root mean square). Half of the valence offsets were within 0.38 eV, but 19 missed by over 1 eV, and the worst by 3.9 eV. Sorted afterwards, those with a face that is said to be made neutral by a partly filled plane, or with a warning of a field, did no better than predicting no change, and those with a gap of over 6 eV were about 1.2 eV off. The work and the dipole are unchecked. About a fifth of the library was added after this comparison: most of its magnets, ordered alloys and semimetals, every crystal of over 24 atoms, and those with Pr, Nd or a noble gas.", "properties": {"valence offset": {"bar": "missed, with a mean error in a change of 0.92 eV, against a bar of 0.35 and 1.76 for predicting no change", "least_change_taken_as_resolved": "0.95 eV"}, "conduction offset": {"bar": "missed, with a mean error in a change of 0.70 eV, against a bar of 0.35 and 1.42 for predicting no change", "least_change_taken_as_resolved": "0.95 eV"}}}, "known_limit": "Our DFT code often warns that a k-mesh, which is shifted off Γ, lacks the crystal's symmetry. For 107 bulk crystals with that warning, the HSE06 gaps were within 0.1 eV of VASP's. Its effect on the slabs is untested.", "warnings": ["Nothing tests how far the two crystals would react in time, or whether this interface could be grown. Other faces, endings or oxygen contents can give very different values."], "substrate": {"formula": "As2Se3", "space_group": "P2_1/c", "lattice_lengths_A": [4.306, 9.982, 12.828], "face": "(010)", "cells_in_the_ending": 1, "outer_planes_before_relaxing": "Se₂, As₂Se at 1.0 Å, As₂Se at 2.2 Å, Se₂ at 3.0 Å", "on_the_relaxed_bare_face": "each element's outermost atom lies at a depth of 0.0 Å for Se and 0.8 Å for As", "hse06_gap_eV": 1.96, "r2scan_rvv10_gap_without_spin_orbit_coupling_eV": 1.47, "spin_orbit_coupling_included": true, "bare_ionisation_energy_eV": 5.66, "bare_electron_affinity_eV": 3.69}, "film": {"formula": "CuGaTe2", "space_group": "I-42d", "lattice_lengths_A": [6.003, 6.003, 11.971], "face": "(110)", "cells_in_the_ending": 1, "outer_planes_before_relaxing": "CuGaTe₂, CuGaTe₂ at 2.2 Å", "on_the_relaxed_bare_face": "each element's outermost atom lies at a depth of 0.0 Å for Te, 0.9 Å for Ga and 0.9 Å for Cu", "note": "The lattice lengths are the unstrained crystal's, and the bare levels the strained film's.", "hse06_gap_eV": 1.2, "r2scan_rvv10_gap_without_spin_orbit_coupling_eV": 0.78, "spin_orbit_coupling_included": true, "bare_ionisation_energy_eV": 4.99, "bare_electron_affinity_eV": 3.79}, "fit": "2 cells of CuGaTe₂(110) on 2 of As₂Se₃(010), with [1-10] along [100], in 104.4 Å² and 188 atoms; the film is strained by +1.8% and +0.9% in the plane and −0.9% along its normal", "values": {"valence_offset_eV": 0.95, "conduction_offset_eV": 0.19, "work_of_separation_J_per_m2": 0.31, "shortest_distance_across_A": 2.49, "interface_dipole_eV": 0.28, "alignment": "staggered (type II), with the lower conduction edge in As₂Se₃ and the higher valence edge in CuGaTe₂"}, "standard_errors": {}, "definitions": {"valence_offset_eV": "The film's valence edge less the substrate's.", "conduction_offset_eV": "The film's conduction edge less the substrate's.", "work_of_separation_J_per_m2": "The energy to part the interface into two relaxed slabs, with the film still strained.", "shortest_distance_across_A": "The shortest distance between an atom of the substrate and one of the film.", "interface_dipole_eV": "How far joining raises the film's levels against the substrate's, from where a common vacuum level puts them."}, "search": ["the learned potential PET-MAD, with D3's dispersion, relaxed 32 placings, and has a work of separation of 0.37 J/m² for this one", "As₂Se₃ ends, before relaxing and in one cell of its face, in Se₂, As₂Se at 1.0 Å, As₂Se at 2.2 Å, Se₂ at 3.0 Å", "CuGaTe₂ ends, before relaxing and in one cell of its face, in CuGaTe₂, CuGaTe₂ at 2.2 Å"], "other_endings": [], "bonding": "shortest distance across 2.49 Å (Cu–Se, the film's atom first); contacts within 1.17 times their covalent radii and 0.7 Å of both atoms' shortest: Cu–Se 1.0 per nm² at 2.49 Å, Ga–Se 1.9 per nm² at 2.56–2.63 Å", "structure": {"cell_A": [[8.613, 0.0, 0.0], [-0.109, 12.122, 0.0], [0.0, 0.0, 60.48]], "symbols": "Se Se As As Se Se As As Se Se Se Se As As Se Se As As Se Se Se Se As As Se Se As As Se Se Se Se As As Se Se As As Se Se Se Se As As Se Se As As Se Se Se Se As As Se Se As As Se Se Se Se As As Se Se As As Se Se Se Se As As Se Se As As Se Se Se Se As As Se Se As As Se Se Se Se As As Se Se As As Se Se Te Cu Ga Te Te Cu Ga Te Te Cu Ga Te Te Cu Ga Te Te Cu Ga Te Te Cu Ga Te Te Cu Ga Te Te Cu Ga Te Te Cu Ga Te Te Cu Ga Te Te Cu Ga Te Te Cu Ga Te Te Cu Ga Te Te Cu Ga Te Te Cu Ga Te Te Cu Ga Te Te Cu Ga Te Te Cu Ga Te Te Cu Ga Te Te Cu Ga Te Te Cu Ga Te Te Cu Ga Te", "substrate_atoms": 100, "positions_from_the_learned_potential_A": [[2.31, 10.37, 6.95], [2.38, 4.96, 7.1], [3.85, 12.05, 7.8], [3.94, 3.3, 7.94], [0.33, 7.64, 8.0], [2.53, 1.57, 8.94], [1.75, 9.35, 9.03], [1.75, 6.02, 9.15], [0.17, 11.0, 9.86], [0.22, 4.33, 10.03], [4.12, 7.92, 11.93], [4.18, 1.18, 12.22], [2.62, 6.2, 12.78], [2.61, 2.86, 13.0], [1.81, 10.65, 13.04], [4.01, 4.59, 14.0], [0.4, 8.92, 14.05], [0.52, 0.13, 14.27], [1.97, 7.25, 14.83], [2.02, 1.86, 15.12], [2.17, 10.26, 16.92], [2.23, 4.88, 17.21], [3.68, 11.99, 17.77], [3.8, 3.2, 17.99], [0.18, 7.53, 18.04], [2.39, 1.47, 19.0], [1.59, 9.26, 19.04], [1.58, 5.93, 19.26], [0.02, 10.94, 19.82], [0.07, 4.2, 20.11], [4.12, 7.92, 21.91], [4.18, 1.18, 22.2], [2.62, 6.2, 22.76], [2.61, 2.86, 22.98], [1.81, 10.65, 23.03], [4.01, 4.59, 23.99], [0.4, 8.92, 24.03], [0.52, 0.13, 24.25], [1.97, 7.25, 24.81], [2.02, 1.86, 25.1], [2.44, 10.34, 27.01], [2.49, 4.93, 27.22], [3.92, 12.02, 27.8], [4.09, 3.29, 27.98], [0.5, 7.6, 28.24], [2.58, 1.52, 28.73], [1.84, 9.39, 29.18], [2.0, 5.99, 29.32], [0.21, 11.0, 29.98], [0.19, 4.4, 30.21], [6.62, 10.37, 6.95], [6.69, 4.96, 7.1], [8.16, 12.05, 7.8], [8.25, 3.3, 7.94], [4.64, 7.64, 8.0], [6.84, 1.57, 8.94], [6.05, 9.35, 9.03], [6.05, 6.02, 9.15], [4.48, 11.0, 9.86], [4.52, 4.33, 10.03], [8.43, 7.92, 11.93], [8.48, 1.18, 12.22], [6.92, 6.2, 12.78], [6.91, 2.86, 13.0], [6.11, 10.65, 13.04], [8.32, 4.59, 14.0], [4.71, 8.92, 14.05], [4.82, 0.13, 14.27], [6.28, 7.25, 14.83], [6.33, 1.86, 15.12], [6.48, 10.26, 16.92], [6.53, 4.88, 17.21], [7.99, 11.99, 17.77], [8.1, 3.2, 17.99], [4.49, 7.53, 18.04], [6.7, 1.47, 19.0], [5.9, 9.26, 19.04], [5.89, 5.93, 19.26], [4.33, 10.94, 19.82], [4.38, 4.2, 20.11], [8.43, 7.92, 21.91], [8.48, 1.18, 22.2], [6.92, 6.2, 22.76], [6.91, 2.86, 22.98], [6.11, 10.65, 23.03], [8.32, 4.59, 23.99], [4.71, 8.92, 24.03], [4.82, 0.13, 24.25], [6.28, 7.25, 24.81], [6.33, 1.86, 25.1], [6.67, 10.33, 27.0], [6.81, 4.94, 27.21], [8.23, 11.99, 27.81], [8.35, 3.29, 28.01], [4.75, 7.6, 28.24], [6.84, 1.54, 28.73], [6.29, 9.27, 29.17], [6.19, 5.98, 29.33], [4.78, 10.88, 30.21], [4.54, 4.32, 30.18], [2.6, 7.75, 53.28], [4.82, 8.88, 52.63], [0.31, 8.87, 52.62], [6.86, 7.72, 53.53], [4.65, 10.92, 51.16], [6.96, 6.5, 51.27], [6.99, 0.22, 51.11], [4.88, 4.88, 51.05], [6.93, 7.87, 49.08], [0.44, 9.34, 49.03], [4.72, 9.37, 49.02], [2.55, 7.85, 48.96], [4.72, 4.83, 46.96], [2.61, 6.32, 46.91], [2.67, 0.26, 46.91], [4.76, 10.89, 46.86], [2.64, 7.86, 44.86], [4.74, 9.35, 44.81], [0.43, 9.35, 44.81], [6.85, 7.86, 44.76], [4.67, 10.89, 42.75], [2.67, 0.25, 42.71], [2.61, 6.32, 42.71], [4.82, 4.82, 42.65], [6.94, 7.86, 40.65], [0.43, 9.35, 40.6], [4.74, 9.35, 40.6], [2.54, 7.86, 40.55], [4.72, 4.83, 38.55], [2.61, 6.32, 38.5], [2.67, 0.26, 38.5], [4.76, 10.89, 38.45], [2.65, 7.83, 36.45], [4.76, 9.31, 36.41], [0.44, 9.34, 36.4], [6.87, 7.83, 36.33], [4.66, 10.91, 34.41], [6.92, 6.34, 34.23], [2.61, 6.31, 34.27], [4.83, 4.83, 34.19], [6.79, 7.79, 32.11], [0.28, 9.09, 32.56], [4.72, 9.37, 32.27], [2.5, 7.89, 32.16], [6.96, 1.69, 53.28], [0.57, 2.82, 52.63], [4.67, 2.81, 52.62], [2.61, 1.66, 53.53], [0.4, 4.86, 51.16], [2.7, 0.44, 51.27], [2.63, 6.28, 51.11], [0.52, 10.94, 51.05], [2.67, 1.81, 49.08], [4.8, 3.28, 49.03], [0.47, 3.31, 49.02], [6.91, 1.78, 48.96], [0.36, 10.89, 46.96], [6.97, 0.25, 46.91], [6.92, 6.32, 46.91], [0.51, 4.82, 46.86], [7.0, 1.8, 44.86], [0.49, 3.28, 44.81], [4.79, 3.29, 44.81], [2.59, 1.8, 44.76], [0.41, 4.83, 42.75], [6.92, 6.32, 42.71], [6.97, 0.26, 42.71], [0.46, 10.89, 42.65], [2.69, 1.8, 40.65], [4.79, 3.28, 40.6], [0.48, 3.29, 40.6], [6.9, 1.8, 40.55], [0.36, 10.89, 38.55], [6.97, 0.25, 38.5], [6.92, 6.32, 38.5], [0.51, 4.82, 38.45], [7.0, 1.83, 36.49], [0.48, 3.33, 36.35], [4.79, 3.32, 36.37], [2.58, 1.83, 36.37], [0.41, 4.82, 34.24], [2.68, 0.29, 34.35], [6.97, 0.27, 34.37], [0.46, 10.92, 34.29], [2.79, 1.56, 32.17], [4.84, 3.06, 32.32], [0.65, 2.97, 32.32], [6.99, 1.64, 32.17]], "relaxed_positions_A": [[2.31, 10.37, 6.95], [2.38, 4.96, 7.1], [3.85, 12.05, 7.8], [3.94, 3.3, 7.94], [0.33, 7.64, 8.0], [2.53, 1.57, 8.94], [1.75, 9.35, 9.03], [1.75, 6.02, 9.15], [0.17, 11.0, 9.86], [0.22, 4.33, 10.03], [4.12, 7.92, 11.93], [4.18, 1.18, 12.22], [2.62, 6.2, 12.78], [2.61, 2.86, 13.0], [1.81, 10.65, 13.04], [4.01, 4.59, 14.0], [0.4, 8.92, 14.05], [0.52, 0.13, 14.27], [1.97, 7.25, 14.83], [2.02, 1.86, 15.12], [2.17, 10.26, 16.92], [2.23, 4.88, 17.21], [3.68, 11.99, 17.77], [3.8, 3.2, 17.99], [0.18, 7.53, 18.04], [2.39, 1.47, 19.0], [1.59, 9.26, 19.04], [1.58, 5.93, 19.26], [0.02, 10.94, 19.82], [0.07, 4.2, 20.11], [4.12, 7.92, 21.91], [4.18, 1.18, 22.2], [2.62, 6.2, 22.76], [2.61, 2.86, 22.98], [1.81, 10.65, 23.03], [4.01, 4.59, 23.99], [0.4, 8.92, 24.03], [0.52, 0.13, 24.25], [1.97, 7.25, 24.81], [2.02, 1.86, 25.1], [2.44, 10.3, 27.04], [2.48, 4.9, 27.22], [3.91, 12.02, 27.78], [4.1, 3.29, 28.01], [0.5, 7.59, 28.23], [2.58, 1.5, 28.75], [1.84, 9.38, 29.21], [1.97, 5.96, 29.32], [0.21, 10.99, 29.99], [0.18, 4.4, 30.19], [6.62, 10.37, 6.95], [6.69, 4.96, 7.1], [8.16, 12.05, 7.8], [8.25, 3.3, 7.94], [4.64, 7.64, 8.0], [6.84, 1.57, 8.94], [6.05, 9.35, 9.03], [6.05, 6.02, 9.15], [4.48, 11.0, 9.86], [4.52, 4.33, 10.03], [8.43, 7.92, 11.93], [8.48, 1.18, 12.22], [6.92, 6.2, 12.78], [6.91, 2.86, 13.0], [6.11, 10.65, 13.04], [8.32, 4.59, 14.0], [4.71, 8.92, 14.05], [4.82, 0.13, 14.27], [6.28, 7.25, 14.83], [6.33, 1.86, 15.12], [6.48, 10.26, 16.92], [6.53, 4.88, 17.21], [7.99, 11.99, 17.77], [8.1, 3.2, 17.99], [4.49, 7.53, 18.04], [6.7, 1.47, 19.0], [5.9, 9.26, 19.04], [5.89, 5.93, 19.26], [4.33, 10.94, 19.82], [4.38, 4.2, 20.11], [8.43, 7.92, 21.91], [8.48, 1.18, 22.2], [6.92, 6.2, 22.76], [6.91, 2.86, 22.98], [6.11, 10.65, 23.03], [8.32, 4.59, 23.99], [4.71, 8.92, 24.03], [4.82, 0.13, 24.25], [6.28, 7.25, 24.81], [6.33, 1.86, 25.1], [6.67, 10.33, 26.99], [6.79, 4.91, 27.2], [8.23, 11.97, 27.81], [8.34, 3.28, 27.99], [4.73, 7.61, 28.22], [6.87, 1.53, 28.75], [6.27, 9.28, 29.17], [6.16, 5.96, 29.32], [4.76, 10.88, 30.22], [4.51, 4.32, 30.21], [2.6, 7.76, 53.27], [4.82, 8.89, 52.62], [0.31, 8.88, 52.62], [6.86, 7.73, 53.53], [4.65, 10.93, 51.15], [6.96, 6.51, 51.26], [6.99, 0.23, 51.1], [4.88, 4.89, 51.05], [6.93, 7.88, 49.07], [0.44, 9.35, 49.02], [4.72, 9.38, 49.01], [2.55, 7.86, 48.95], [4.72, 4.84, 46.96], [2.61, 6.33, 46.91], [2.67, 0.27, 46.91], [4.76, 10.9, 46.86], [2.64, 7.87, 44.85], [4.74, 9.36, 44.8], [0.43, 9.36, 44.8], [6.85, 7.87, 44.75], [4.67, 10.9, 42.75], [2.67, 0.26, 42.7], [2.61, 6.33, 42.7], [4.82, 4.83, 42.65], [6.94, 7.87, 40.65], [0.43, 9.36, 40.59], [4.74, 9.36, 40.6], [2.54, 7.87, 40.55], [4.72, 4.84, 38.54], [2.61, 6.33, 38.49], [2.67, 0.27, 38.49], [4.76, 10.9, 38.44], [2.65, 7.84, 36.44], [4.75, 9.32, 36.41], [0.44, 9.34, 36.39], [6.86, 7.84, 36.32], [4.65, 10.89, 34.4], [6.92, 6.34, 34.24], [2.61, 6.31, 34.28], [4.84, 4.84, 34.18], [6.79, 7.78, 32.09], [0.26, 9.09, 32.54], [4.71, 9.34, 32.27], [2.48, 7.88, 32.14], [6.96, 1.7, 53.27], [0.57, 2.83, 52.62], [4.67, 2.82, 52.62], [2.61, 1.67, 53.53], [0.4, 4.87, 51.15], [2.71, 0.45, 51.26], [2.63, 6.29, 51.1], [0.52, 10.95, 51.05], [2.68, 1.82, 49.07], [4.8, 3.29, 49.02], [0.47, 3.32, 49.01], [6.91, 1.79, 48.95], [0.36, 10.9, 46.96], [6.97, 0.26, 46.91], [6.92, 6.33, 46.91], [0.51, 4.83, 46.86], [7.0, 1.81, 44.85], [0.49, 3.29, 44.8], [4.79, 3.3, 44.8], [2.6, 1.8, 44.75], [0.41, 4.84, 42.75], [6.92, 6.33, 42.7], [6.97, 0.27, 42.7], [0.46, 10.9, 42.65], [2.69, 1.81, 40.65], [4.79, 3.29, 40.59], [0.49, 3.3, 40.6], [6.9, 1.8, 40.55], [0.36, 10.9, 38.54], [6.97, 0.26, 38.49], [6.92, 6.33, 38.49], [0.51, 4.83, 38.44], [7.0, 1.84, 36.48], [0.48, 3.34, 36.35], [4.79, 3.31, 36.37], [2.58, 1.83, 36.35], [0.41, 4.83, 34.24], [2.67, 0.27, 34.34], [6.96, 0.26, 34.37], [0.46, 10.91, 34.27], [2.8, 1.58, 32.17], [4.84, 3.06, 32.33], [0.65, 2.96, 32.34], [6.98, 1.65, 32.19]], "largest_force_eV_per_A": 0.033}, "run_times": ["structure search with the learned potential PET-MAD and D3 (188 atoms): 302 s on 16 vCPUs (Intel Xeon).", "r²SCAN+rVV10 potentials and edges of a bulk crystal in our DFT code, 2 runs (8 to 20 atoms): 7 to 8 s each on 16 vCPUs (AMD EPYC).", "HSE06 band edges of a bulk crystal in our DFT code, 2 runs (8 to 20 atoms): 24 to 35 s each on 16 vCPUs (AMD EPYC, Intel Xeon).", "r²SCAN+rVV10 relaxation of a slab in our DFT code, 3 runs (88 to 188 atoms): 194 to 866 s each on 16 vCPUs (Intel Xeon).", "r²SCAN+rVV10 single point of a slab in our DFT code, 3 runs (88 to 188 atoms): 198 to 763 s each on 16 vCPUs (Intel Xeon)."]}